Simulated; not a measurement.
{"material": "P4/mmm TiAlN₂(001) [rock salt (100)] on P6₃mc CuI(10-10)", "family": "metals on semiconductors and insulators", "design": {"substrate": "CuI P6_3mc", "film": "TiAlN2", "fit": 1}, "method": "One abrupt interface between two stoichiometric slabs in vacuum, at 0 K, with the film strained to the substrate. Indices are on the axes of each space group's standard setting. Each crystal was relaxed beforehand in r²SCAN+rVV10 in VASP. The learned potential PET-MAD ranked its faces and endings, and with D3 chose the arrangement, and but for magnetic metals and some other magnets set the film's thinning and inner displacements and each slab's far face, which DFT holds as they are. r²SCAN+rVV10 in our DFT code (PAW, 480 eV, dipole correction) relaxed up to 6 Å on each side of the interface, and the same atoms of each slab alone, for up to three pairs of endings. The values are those of the pair with the highest work of separation less the cost of its two cuts, which is the potential's less what the bare slabs gain in DFT. Band edges are those of the unstrained bulk crystals in HSE06, plus any spin–orbit shift from r²SCAN in VASP, lined up by the atoms' potentials in each slab's middle, and followed to the interface along any field there.", "check_against_measurements": {"summary": "The barriers were compared with published measurements on 249 pairs, whatever face was measured and with a pair's two barriers related by its measured gap, and were 0.45 eV off for electrons and 0.53 for holes (root mean square), with the largest misses on wide gaps. Their differences between two substrates under one metal beat predicting none, though for electrons only narrowly without the gaps of over 5 eV, but those between two metals on one substrate didn't: they were 0.44 eV off against 0.38, though 70% of those measured at 0.2 eV or more had the right sign. The works were compared with those of 62 pairs, mostly from liquid drops on ceramics or glass and then raised by 28% (the median by which the solid metals' calculated surface energies exceed their liquids' measured surface tensions), and were 0.76 J/m² too high on average, most of all on nitrides, SiC and diamond, and their differences were worse than predicting none (1.04 against 0.54 J/m²). The dipole is unchecked. Where two metals' barriers were calculated to differ by 0.65 eV or more, the measured difference was typically a third of that, so a ranking of metals is the calculation's, and may not hold in real contacts. The 25 electron barriers that were calculated at 0.6 eV or less, with 1.5 eV or more for holes, were 0.5 eV too low on average. About a fifth of the library was added after this comparison: most of its magnets, ordered alloys and semimetals, every crystal of over 24 atoms, and those with Pr, Nd or a noble gas. Eleven electron barriers with those metals, seven of them Cr's, were then 0.77 eV off, or 0.43 without Cr on BN, which was 2.2 eV too low. Three more were stopped unfinished.", "properties": {"electron barrier": {"bar": "missed, with an error in a change of substrate of 0.63 eV, against a bar of 0.40 and 1.31 for predicting no change", "least_change_taken_as_resolved": "0.65 eV"}, "hole barrier": {"bar": "missed, with an error in a change of substrate of 0.80 eV, against a bar of 0.40 and 1.71 for predicting no change", "least_change_taken_as_resolved": "0.8 eV"}}, "failed": {"a barrier's change between two metals on one substrate": "an error of 0.44 eV, against a bar of 0.40 and 0.38 for predicting no change", "work of separation": "an error in a change of 1.04 J/m², against a bar of 0.45 and 0.54 for predicting no change"}}, "known_limit": "Against measurements of liquid metals on crystals with a gap, this method's works of separation did worse than predicting no change. They are those of ideal, clean faces, and can be many times the measured ones, above all on diamond, SiC and nitrides.", "warnings": ["Under this face, TiAlN₂'s ordered cell has planes with unlike shares of Al and Ti, where a random alloy's are alike. So its bare levels and the values belong to this ordering and ending, and needn't be the alloy's.", "TiAlN₂ is a small ordered cell, which stands for a crystal whose mixed atoms are usually disordered.", "Nothing tests how far the two crystals would react in time, or whether this interface could be grown. Other faces, endings or oxygen contents can give very different values."], "caution": "Some of these results are doubtful; see the notes after them.", "substrate": {"formula": "CuI", "space_group": "P6_3mc", "lattice_lengths_A": [4.216, 4.216, 6.964], "face": "(10-10)", "cells_in_the_ending": 1, "outer_planes_before_relaxing": "CuI, CuI at 1.2 Å", "on_the_relaxed_bare_face": "each element's outermost atom lies at a depth of 0.0 Å for I and 1.3 Å for Cu", "hse06_gap_eV": 2.59, "r2scan_rvv10_gap_without_spin_orbit_coupling_eV": 1.72, "spin_orbit_coupling_included": true, "bare_ionisation_energy_eV": 5.47, "bare_electron_affinity_eV": 2.88}, "film": {"formula": "TiAlN2", "space_group": "P4/mmm", "lattice_lengths_A": [2.923, 2.923, 4.207], "face": "(001)", "cells_in_the_ending": 1, "outer_planes_before_relaxing": "TiN, AlN at 2.1 Å", "on_the_relaxed_bare_face": "each element's outermost atom lies at a depth of 0.0 Å for N, 0.0 Å for Ti and 2.0 Å for Al", "note": "The lattice lengths are the unstrained crystal's, and the bare levels the strained film's.", "bare_work_function_eV": 1.7}, "fit": "10 cells of TiAlN₂(001) on 3 of CuI(10-10), with [110] along [1-210], in 88.1 Å² and 180 atoms; the film is strained by +2.0% and +1.1% in the plane and −0.8% along its normal", "values": {"electron_barrier_eV": 1.08, "hole_barrier_eV": 1.51, "work_of_separation_J_per_m2": 0.84, "shortest_distance_across_A": 1.85, "interface_dipole_eV": -2.26}, "standard_errors": {}, "definitions": {"electron_barrier_eV": "The substrate's conduction edge less the Fermi level.", "hole_barrier_eV": "The Fermi level less the substrate's valence edge.", "work_of_separation_J_per_m2": "The energy to part the interface into two relaxed slabs, with the film still strained.", "shortest_distance_across_A": "The shortest distance between an atom of the substrate and one of the film.", "interface_dipole_eV": "How far joining raises the film's levels against the substrate's, from where a common vacuum level puts them."}, "search": ["the learned potential PET-MAD, with D3's dispersion, relaxed 32 placings of 2 pairs of endings, and has a work of separation of 0.91 J/m² for this one", "CuI ends, before relaxing and in one cell of its face, in CuI, CuI at 1.2 Å", "TiAlN₂ ends, before relaxing and in one cell of its face, in TiN, AlN at 2.1 Å", "TiAlN₂'s indices are on its ordered cell's axes, and its (001) is the (100) face of its parent rock salt"], "other_endings": ["in the same DFT with TiAlN₂ ending in AlN, TiN at 2.1 Å, which ranks 0.32 J/m² behind: electron barrier 0.90 eV, hole barrier 1.70 eV, dipole −1.08 eV and work of separation 0.52 J/m², with a bare work function of 2.70 eV for TiAlN₂ and N–Cu nearest across (its joined cell's furthest atom, of Cu, moved 1.75 Å; less sure, for a rearranged joined cell and a rearranged bare slab)"], "bonding": "shortest distance across 1.85 Å (N–Cu, the film's atom first); contacts within 1.17 times their covalent radii and 0.7 Å of both atoms' shortest: N–Cu 4.5 per nm² at 1.85–2.03 Å, Ti–I 3.4 per nm² at 2.92–3.14 Å", "structure": {"cell_A": [[4.216, 0.0, 0.0], [0.0, 20.892, 0.0], [0.0, 0.0, 43.2]], "symbols": "Cu I Cu I Cu I Cu I Cu I Cu I Cu I Cu I Cu I Cu I Cu I Cu I Cu I Cu I Cu I Cu I Cu I Cu I Cu I Cu I Cu I Cu I Cu I Cu I Cu I Cu I Cu I Cu I Cu I Cu I Al N Ti N Al N Ti N Al N Ti N Al N Ti N Al N Ti N Al N Ti N Al N Ti N Al N Ti N Al N Ti N Al N Ti N Al N Ti N Al N Ti N Al N Ti N Al N Ti N Al N Ti N Al N Ti N Al N Ti N Al N Ti N Al N Ti N Al N Ti N Al N Ti N Al N Ti N Al N Ti N Al N Ti N Al N Ti N Al N Ti N Al N Ti N Al N Ti N Al N Ti N Al N Ti N", "substrate_atoms": 60, "positions_from_the_learned_potential_A": [[3.69, 20.58, 8.51], [4.07, 4.54, 7.19], [1.96, 3.82, 8.47], [1.64, 1.15, 8.45], [2.18, 0.07, 10.73], [2.1, 4.44, 10.98], [0.0, 3.48, 12.14], [0.0, 0.9, 12.14], [4.22, 0.0, 14.57], [4.22, 4.38, 14.57], [2.11, 3.48, 15.79], [2.11, 0.9, 15.79], [2.11, 0.0, 18.22], [2.11, 4.38, 18.22], [0.02, 3.23, 19.1], [4.21, 0.76, 19.43], [4.21, 20.61, 23.61], [3.93, 4.38, 21.53], [0.01, 4.13, 23.86], [2.09, 0.93, 22.62], [3.69, 6.65, 8.51], [4.07, 11.5, 7.19], [1.96, 10.79, 8.47], [1.64, 8.11, 8.45], [2.18, 7.03, 10.73], [2.1, 11.4, 10.98], [0.0, 10.45, 12.14], [0.0, 7.86, 12.14], [4.22, 6.97, 14.57], [4.22, 11.35, 14.57], [2.11, 10.45, 15.79], [2.11, 7.86, 15.79], [2.11, 6.97, 18.22], [2.11, 11.35, 18.22], [0.0, 10.52, 19.5], [0.0, 7.92, 19.37], [0.02, 6.86, 21.76], [4.21, 11.42, 22.1], [2.11, 10.51, 23.59], [2.11, 7.99, 22.72], [3.69, 13.61, 8.51], [4.07, 18.47, 7.19], [1.96, 17.75, 8.47], [1.64, 15.07, 8.45], [2.18, 14.0, 10.73], [2.1, 18.36, 10.98], [0.0, 17.41, 12.14], [0.0, 14.83, 12.14], [4.22, 13.93, 14.57], [4.22, 18.31, 14.57], [2.11, 17.41, 15.79], [2.11, 14.83, 15.79], [2.11, 13.93, 18.22], [2.11, 18.31, 18.22], [0.0, 17.29, 19.28], [4.21, 14.75, 19.49], [4.21, 14.02, 22.21], [4.21, 18.41, 22.02], [2.11, 18.93, 23.59], [2.11, 15.36, 22.72], [2.12, 6.17, 35.92], [0.01, 6.16, 36.01], [0.01, 6.16, 33.88], [2.12, 6.16, 33.87], [2.12, 6.16, 31.81], [0.01, 6.16, 31.81], [0.01, 6.17, 29.76], [2.12, 6.17, 29.77], [2.12, 6.19, 27.71], [0.01, 6.17, 27.71], [0.01, 6.23, 25.7], [2.12, 6.17, 25.74], [2.12, 10.35, 35.92], [0.01, 10.34, 36.01], [0.01, 10.34, 33.88], [2.12, 10.34, 33.87], [2.12, 10.34, 31.81], [0.01, 10.34, 31.81], [0.01, 10.34, 29.76], [2.12, 10.34, 29.76], [2.12, 10.34, 27.69], [0.01, 10.35, 27.69], [0.01, 10.35, 25.66], [2.12, 10.36, 25.63], [0.01, 8.26, 35.92], [2.11, 8.25, 36.01], [2.12, 8.25, 33.88], [0.01, 8.25, 33.87], [0.01, 8.25, 31.81], [2.12, 8.25, 31.81], [2.12, 8.26, 29.76], [0.01, 8.26, 29.76], [0.01, 8.27, 27.69], [2.12, 8.28, 27.7], [2.12, 8.23, 25.64], [0.01, 8.27, 25.71], [2.12, 14.52, 35.92], [0.01, 14.52, 36.01], [0.01, 14.52, 33.88], [2.12, 14.52, 33.87], [2.12, 14.52, 31.81], [0.01, 14.52, 31.81], [0.01, 14.53, 29.75], [2.12, 14.52, 29.76], [2.12, 14.54, 27.73], [0.01, 14.52, 27.71], [0.01, 14.5, 25.69], [2.12, 14.48, 25.79], [0.01, 12.43, 35.92], [2.11, 12.43, 36.01], [2.12, 12.43, 33.88], [0.01, 12.43, 33.87], [0.01, 12.43, 31.81], [2.12, 12.43, 31.81], [2.12, 12.43, 29.76], [0.01, 12.43, 29.76], [0.01, 12.43, 27.7], [2.12, 12.4, 27.71], [2.12, 12.47, 25.71], [0.01, 12.43, 25.71], [2.12, 18.7, 35.92], [0.01, 18.7, 36.01], [0.01, 18.7, 33.88], [2.12, 18.7, 33.87], [2.12, 18.7, 31.81], [0.01, 18.7, 31.81], [0.01, 18.69, 29.74], [2.12, 18.7, 29.75], [2.12, 18.69, 27.64], [0.01, 18.69, 27.65], [0.01, 18.63, 25.59], [2.11, 18.67, 25.61], [0.01, 16.61, 35.92], [2.11, 16.61, 36.01], [2.12, 16.61, 33.88], [0.01, 16.61, 33.87], [0.01, 16.61, 31.81], [2.12, 16.61, 31.81], [2.12, 16.62, 29.74], [0.01, 16.61, 29.75], [0.01, 16.62, 27.66], [2.11, 16.62, 27.67], [2.11, 16.52, 25.6], [0.01, 16.58, 25.67], [2.12, 1.99, 35.92], [0.01, 1.99, 36.01], [0.01, 1.99, 33.88], [2.12, 1.99, 33.87], [2.12, 1.99, 31.81], [0.01, 1.99, 31.81], [0.01, 1.98, 29.75], [2.12, 1.98, 29.76], [2.12, 1.97, 27.72], [0.01, 1.99, 27.71], [0.01, 1.98, 25.7], [2.12, 2.02, 25.77], [0.01, 20.79, 35.92], [2.11, 20.79, 36.01], [2.12, 20.79, 33.88], [0.01, 20.79, 33.87], [0.01, 20.79, 31.81], [2.12, 20.79, 31.81], [2.12, 20.77, 29.74], [0.01, 20.78, 29.75], [0.01, 20.75, 27.67], [2.12, 20.76, 27.67], [2.11, 20.86, 25.6], [0.01, 20.8, 25.68], [0.01, 4.08, 35.92], [2.11, 4.08, 36.01], [2.12, 4.07, 33.88], [0.01, 4.07, 33.87], [0.01, 4.08, 31.81], [2.12, 4.08, 31.81], [2.12, 4.08, 29.76], [0.01, 4.08, 29.76], [0.01, 4.09, 27.73], [2.12, 4.09, 27.72], [2.12, 4.09, 25.73], [0.01, 4.09, 25.72]], "relaxed_positions_A": [[3.69, 20.58, 8.51], [4.07, 4.54, 7.19], [1.96, 3.82, 8.47], [1.64, 1.15, 8.45], [2.18, 0.07, 10.73], [2.1, 4.44, 10.98], [0.0, 3.48, 12.14], [0.0, 0.9, 12.14], [4.22, 0.0, 14.57], [4.22, 4.38, 14.57], [2.11, 3.48, 15.79], [2.11, 0.9, 15.79], [2.11, 0.0, 18.22], [2.11, 4.38, 18.22], [0.02, 3.26, 19.15], [4.21, 0.78, 19.42], [4.2, 20.6, 23.65], [3.91, 4.43, 21.54], [0.03, 4.09, 23.88], [2.08, 1.02, 22.69], [3.69, 6.65, 8.51], [4.07, 11.5, 7.19], [1.96, 10.79, 8.47], [1.64, 8.11, 8.45], [2.18, 7.03, 10.73], [2.1, 11.4, 10.98], [0.0, 10.45, 12.14], [0.0, 7.86, 12.14], [4.22, 6.97, 14.57], [4.22, 11.35, 14.57], [2.11, 10.45, 15.79], [2.11, 7.86, 15.79], [2.11, 6.97, 18.22], [2.11, 11.35, 18.22], [0.0, 10.56, 19.56], [0.0, 7.96, 19.31], [0.0, 6.93, 21.7], [4.21, 11.38, 22.15], [2.11, 10.48, 23.62], [2.1, 7.95, 22.72], [3.69, 13.61, 8.51], [4.07, 18.47, 7.19], [1.96, 17.75, 8.47], [1.64, 15.07, 8.45], [2.18, 14.0, 10.73], [2.1, 18.36, 10.98], [0.0, 17.41, 12.14], [0.0, 14.83, 12.14], [4.22, 13.93, 14.57], [4.22, 18.31, 14.57], [2.11, 17.41, 15.79], [2.11, 14.83, 15.79], [2.11, 13.93, 18.22], [2.11, 18.31, 18.22], [0.0, 17.35, 19.37], [4.22, 14.78, 19.45], [4.21, 13.99, 22.07], [4.22, 18.4, 22.03], [2.11, 18.87, 23.64], [2.1, 15.27, 22.73], [2.12, 6.17, 35.96], [0.01, 6.16, 36.05], [0.01, 6.16, 33.92], [2.12, 6.16, 33.91], [2.12, 6.16, 31.85], [0.01, 6.16, 31.85], [0.01, 6.17, 29.78], [2.12, 6.17, 29.79], [2.12, 6.17, 27.71], [0.02, 6.17, 27.71], [0.02, 6.24, 25.67], [2.12, 6.17, 25.73], [2.12, 10.34, 35.96], [0.01, 10.34, 36.05], [0.01, 10.34, 33.92], [2.12, 10.34, 33.91], [2.12, 10.34, 31.85], [0.01, 10.34, 31.85], [0.01, 10.35, 29.78], [2.12, 10.34, 29.79], [2.12, 10.34, 27.69], [0.01, 10.34, 27.68], [0.01, 10.34, 25.63], [2.12, 10.37, 25.61], [0.01, 8.26, 35.96], [2.12, 8.25, 36.05], [2.12, 8.25, 33.92], [0.01, 8.25, 33.91], [0.01, 8.25, 31.85], [2.12, 8.25, 31.85], [2.12, 8.26, 29.77], [0.01, 8.26, 29.78], [0.01, 8.27, 27.7], [2.12, 8.29, 27.7], [2.12, 8.23, 25.63], [0.01, 8.27, 25.69], [2.12, 14.52, 35.96], [0.01, 14.52, 36.05], [0.01, 14.52, 33.92], [2.12, 14.52, 33.91], [2.12, 14.52, 31.85], [0.01, 14.52, 31.85], [0.01, 14.52, 29.78], [2.12, 14.52, 29.79], [2.12, 14.54, 27.75], [0.01, 14.52, 27.72], [0.01, 14.51, 25.69], [2.12, 14.49, 25.8], [0.01, 12.43, 35.96], [2.12, 12.43, 36.05], [2.12, 12.43, 33.92], [0.01, 12.43, 33.91], [0.01, 12.43, 31.85], [2.12, 12.43, 31.85], [2.12, 12.42, 29.78], [0.01, 12.43, 29.79], [0.01, 12.42, 27.7], [2.12, 12.39, 27.71], [2.12, 12.49, 25.69], [0.01, 12.44, 25.69], [2.12, 18.7, 35.96], [0.01, 18.7, 36.05], [0.01, 18.7, 33.92], [2.12, 18.7, 33.91], [2.12, 18.7, 31.85], [0.01, 18.7, 31.85], [0.01, 18.69, 29.77], [2.12, 18.7, 29.78], [2.12, 18.7, 27.64], [0.01, 18.7, 27.65], [0.01, 18.62, 25.56], [2.12, 18.64, 25.61], [0.01, 16.61, 35.96], [2.12, 16.61, 36.05], [2.12, 16.61, 33.92], [0.01, 16.61, 33.91], [0.01, 16.61, 31.85], [2.12, 16.61, 31.85], [2.12, 16.62, 29.77], [0.01, 16.61, 29.78], [0.01, 16.62, 27.68], [2.12, 16.63, 27.69], [2.12, 16.52, 25.6], [0.01, 16.58, 25.67], [2.12, 1.99, 35.96], [0.01, 1.98, 36.05], [0.01, 1.98, 33.92], [2.12, 1.98, 33.91], [2.12, 1.99, 31.85], [0.01, 1.99, 31.85], [0.01, 1.98, 29.78], [2.12, 1.98, 29.78], [2.12, 1.98, 27.72], [0.01, 1.99, 27.72], [0.02, 1.96, 25.67], [2.12, 2.01, 25.78], [0.01, 20.79, 35.96], [2.12, 20.79, 36.05], [2.12, 20.79, 33.92], [0.01, 20.79, 33.91], [0.01, 20.79, 31.85], [2.12, 20.79, 31.85], [2.12, 20.77, 29.77], [0.01, 20.78, 29.77], [0.01, 20.76, 27.67], [2.12, 20.75, 27.68], [2.12, 20.87, 25.57], [0.01, 20.79, 25.67], [0.01, 4.08, 35.96], [2.12, 4.07, 36.05], [2.12, 4.07, 33.92], [0.01, 4.07, 33.91], [0.01, 4.07, 31.85], [2.12, 4.07, 31.85], [2.12, 4.08, 29.79], [0.01, 4.08, 29.79], [0.02, 4.08, 27.72], [2.12, 4.09, 27.72], [2.13, 4.08, 25.68], [0.02, 4.09, 25.73]], "largest_force_eV_per_A": 0.044}, "notes_on_the_results": {"warnings": ["The joined cell has rearranged, moving an atom of Cu in CuI by 2.3 Å, and another search could end elsewhere.", "The crystals have begun to react or mix, and the values include that. These atoms have lost at least half of their shortest bonds to their own crystal, and are bonded to the other: 1 Cu of CuI (from I to N).", "Alone, the slab of CuI has rearranged, moving an atom of Cu by 1.4 Å. Its bare levels are that slab's, and the work is measured against it."]}, "run_times": ["structure search with the learned potential PET-MAD and D3 (180 atoms): 425 s on 16 vCPUs (AMD EPYC).", "r²SCAN+rVV10 potentials and edges of a bulk crystal in our DFT code (4 atoms): 6 s on 16 vCPUs (AMD EPYC).", "HSE06 band edges of a bulk crystal in our DFT code (4 atoms): 8 s on 16 vCPUs (AMD EPYC).", "r²SCAN+rVV10 relaxation of a slab in our DFT code, 5 runs (60 to 180 atoms): 143 to 1,184 s each on 16 vCPUs (Intel Xeon).", "r²SCAN+rVV10 single point of a slab in our DFT code, 5 runs (60 to 180 atoms): 101 to 939 s each on 16 vCPUs (AMD EPYC, Intel Xeon)."]}